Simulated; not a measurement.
{"material": "Fd-3m MgAl₂O₄(110) on P-4m2 InGaAs₂(112) [zincblende (110)]", "family": "junctions of semiconductors and insulators", "design": {"substrate": "InGaAs2", "film": "MgAl2O4", "fit": 1}, "method": "One abrupt interface between two stoichiometric slabs in vacuum, at 0 K, with the film strained to the substrate. Indices are on the axes of each space group's standard setting. Each crystal was relaxed beforehand in r²SCAN+rVV10 in VASP. The learned potential PET-MAD ranked its faces and endings, and with D3 chose the arrangement, and but for magnetic metals and some other magnets set the film's thinning and inner displacements and each slab's far face, which DFT holds as they are. r²SCAN+rVV10 in our DFT code (PAW, 480 eV, dipole correction) relaxed up to 6 Å on each side of the interface, and the same atoms of each slab alone, for up to three pairs of endings. The values are those of the pair with the highest work of separation less the cost of its two cuts, which is the potential's less what the bare slabs gain in DFT. Band edges are those of the unstrained bulk crystals in HSE06, plus any spin–orbit shift from r²SCAN in VASP, lined up by the atoms' potentials in each slab's middle, and followed to the interface along any field there.", "check_against_measurements": {"summary": "The valence offsets were compared with published measurements on 103 pairs, whatever face was measured, and the conduction offsets on 40, many of them derived from measured gaps. They were 0.91 and 0.93 eV off (root mean square). Half of the valence offsets were within 0.38 eV, but 19 missed by over 1 eV, and the worst by 3.9 eV. Sorted afterwards, those with a face that is said to be made neutral by a partly filled plane, or with a warning of a field, did no better than predicting no change, and those with a gap of over 6 eV were about 1.2 eV off. The work and the dipole are unchecked. About a fifth of the library was added after this comparison: most of its magnets, ordered alloys and semimetals, every crystal of over 24 atoms, and those with Pr, Nd or a noble gas.", "properties": {"valence offset": {"bar": "missed, with a mean error in a change of 0.92 eV, against a bar of 0.35 and 1.76 for predicting no change", "least_change_taken_as_resolved": "0.95 eV"}, "conduction offset": {"bar": "missed, with a mean error in a change of 0.70 eV, against a bar of 0.35 and 1.42 for predicting no change", "least_change_taken_as_resolved": "0.95 eV"}}}, "known_limit": "Our DFT code often warns that a k-mesh, which is shifted off Γ, lacks the crystal's symmetry. For 107 bulk crystals with that warning, the HSE06 gaps were within 0.1 eV of VASP's. Its effect on the slabs is untested.", "warnings": ["InGaAs₂ is a small ordered cell, which stands for a crystal whose mixed atoms are usually disordered. Its gap and band edges may differ from a random one's by a few tenths of an eV.", "Nothing tests how far the two crystals would react in time, or whether this interface could be grown. Other faces, endings or oxygen contents can give very different values."], "caution": "Some of these results are doubtful; see the notes after them.", "substrate": {"formula": "InGaAs2", "space_group": "P-4m2", "lattice_lengths_A": [4.129, 4.129, 5.929], "face": "(112)", "cells_in_the_ending": 1, "outer_planes_before_relaxing": "InGaAs₂, InGaAs₂ at 2.2 Å", "on_the_relaxed_bare_face": "each element's outermost atom lies at a depth of 0.0 Å for As, 0.7 Å for In and 0.8 Å for Ga", "hse06_gap_eV": 0.56, "r2scan_rvv10_gap_without_spin_orbit_coupling_eV": 0.33, "spin_orbit_coupling_included": true, "bare_ionisation_energy_eV": 5.05, "bare_electron_affinity_eV": 4.49}, "film": {"formula": "MgAl2O4", "space_group": "Fd-3m", "lattice_lengths_A": [8.062, 8.062, 8.062], "face": "(110)", "cells_in_the_ending": 1, "outer_planes_before_relaxing": "AlO, O at 0.3 Å, Mg₂Al₂O₄ at 1.6 Å, Al₂O₂ at 2.9 Å (the cut goes through a plane of Al₂O₂, and leaves it partly filled, with AlO)", "on_the_relaxed_bare_face": "each element's outermost atom lies at a depth of 0.0 Å for O, 0.4 Å for Al and 1.3 Å for Mg", "note": "The lattice lengths are the unstrained crystal's, and the bare levels the strained film's.", "hse06_gap_eV": 7.27, "r2scan_rvv10_gap_without_spin_orbit_coupling_eV": 6.22, "spin_orbit_coupling_included": false, "bare_ionisation_energy_eV": 8.61, "bare_electron_affinity_eV": 1.34}, "fit": "1 cell of MgAl₂O₄(110) on 1 of InGaAs₂(112), with [1-10] along [1-10], in 48.6 Å² and 142 atoms; the film is strained by +3.2% and +2.4% in the plane and −1.5% along its normal", "values": {"valence_offset_eV": -3.87, "conduction_offset_eV": 2.84, "work_of_separation_J_per_m2": 1.14, "shortest_distance_across_A": 1.94, "interface_dipole_eV": -0.3, "alignment": "straddling (type I), with the lower conduction edge in InGaAs₂ and the higher valence edge in InGaAs₂"}, "standard_errors": {}, "definitions": {"valence_offset_eV": "The film's valence edge less the substrate's.", "conduction_offset_eV": "The film's conduction edge less the substrate's.", "work_of_separation_J_per_m2": "The energy to part the interface into two relaxed slabs, with the film still strained.", "shortest_distance_across_A": "The shortest distance between an atom of the substrate and one of the film.", "interface_dipole_eV": "How far joining raises the film's levels against the substrate's, from where a common vacuum level puts them."}, "search": ["the learned potential PET-MAD, with D3's dispersion, relaxed 32 placings, and has a work of separation of 1.10 J/m² for this one", "InGaAs₂ ends, before relaxing and in one cell of its face, in InGaAs₂, InGaAs₂ at 2.2 Å", "MgAl₂O₄ ends, before relaxing and in one cell of its face, in AlO, O at 0.3 Å, Mg₂Al₂O₄ at 1.6 Å, Al₂O₂ at 2.9 Å (the cut goes through a plane of Al₂O₂, and leaves it partly filled, with AlO)", "InGaAs₂'s indices are on its ordered cell's axes, and its (112) is the (110) face of its parent zincblende"], "other_endings": [], "bonding": "shortest distance across 1.94 Å (O–Ga, the film's atom first); contacts within 1.17 times their covalent radii and 0.7 Å of both atoms' shortest: O–Ga 2.1 per nm² at 1.94 Å, O–In 2.1 per nm² at 2.30 Å, Al–As 2.1 per nm² at 2.75 Å, Mg–As 2.1 per nm² at 2.92 Å", "structure": {"cell_A": [[5.839, 0.0, 0.0], [0.0, 8.321, 0.0], [0.0, 0.0, 56.0]], "symbols": "As In Ga As As In Ga As As In Ga As As In Ga As As In Ga As As In Ga As As In Ga As As In Ga As As In Ga As As In Ga As As In Ga As O Al O Mg Mg Al Al O O O O O O Al Al O O Mg Mg Al Al O O O O O O Al Al O O Mg Mg Al Al O O O O O O Al Al O O Mg Mg Al Al O O O O O O Al Al O O Mg Mg Al Al O O O O O O Al Al O O Mg Mg Al Al O O O O O O Al Al O O Mg Mg Al Al O O O O O Al O", "substrate_atoms": 44, "positions_from_the_learned_potential_A": [[4.31, 1.68, 6.78], [5.43, 3.92, 7.52], [5.42, 8.0, 7.59], [4.08, 6.08, 6.94], [1.47, 7.96, 9.12], [2.94, 1.8, 9.06], [2.93, 5.97, 9.13], [1.48, 3.97, 9.29], [4.37, 5.92, 11.17], [5.82, 8.09, 11.29], [5.82, 3.9, 11.29], [4.33, 1.92, 11.31], [1.46, 3.85, 13.26], [2.92, 6.02, 13.35], [2.92, 1.86, 13.35], [1.46, 8.18, 13.43], [4.38, 1.8, 15.34], [5.84, 3.97, 15.43], [-0.0, 8.13, 15.43], [4.38, 6.13, 15.51], [1.46, 8.08, 17.42], [2.92, 1.92, 17.51], [2.92, 6.08, 17.51], [1.46, 4.09, 17.59], [4.38, 6.03, 19.5], [-0.0, 8.19, 19.59], [5.84, 4.03, 19.59], [4.38, 2.04, 19.67], [1.46, 3.98, 21.58], [2.92, 6.15, 21.67], [2.92, 1.98, 21.67], [1.46, 8.31, 21.75], [4.37, 1.92, 23.67], [5.82, 4.09, 23.73], [0.01, 8.25, 23.75], [4.38, 6.27, 23.82], [1.46, 8.17, 25.77], [2.91, 2.04, 25.84], [2.97, 6.18, 25.86], [1.48, 4.22, 25.84], [4.04, 6.04, 28.06], [5.53, 8.14, 27.68], [5.69, 4.28, 27.67], [4.31, 2.19, 28.05], [0.82, 3.86, 49.22], [0.8, 2.23, 48.78], [0.79, 0.4, 48.85], [0.8, 5.35, 47.93], [3.71, 3.19, 47.59], [5.32, 0.07, 47.51], [2.11, 0.07, 47.51], [2.16, 2.04, 47.58], [2.29, 6.61, 47.59], [5.26, 2.05, 47.59], [5.13, 6.61, 47.59], [0.79, 0.35, 46.24], [3.71, 0.1, 46.56], [3.71, 6.37, 46.43], [0.79, 2.29, 46.16], [0.79, 4.19, 46.16], [3.71, 4.47, 46.18], [3.71, 1.22, 44.89], [0.79, 7.34, 44.82], [2.25, 4.37, 44.87], [5.18, 4.37, 44.87], [4.99, 6.27, 44.86], [5.31, 2.41, 44.84], [2.43, 6.27, 44.86], [2.11, 2.4, 44.84], [3.71, 4.47, 43.61], [0.79, 4.21, 43.61], [0.79, 2.26, 43.47], [3.71, 6.42, 43.47], [3.71, 0.05, 43.33], [0.79, 0.31, 43.33], [0.79, 5.41, 42.06], [3.71, 3.27, 42.06], [5.17, 0.18, 42.06], [2.25, 0.18, 42.06], [2.1, 2.12, 42.06], [2.41, 6.56, 42.06], [5.33, 2.12, 42.07], [5.02, 6.56, 42.06], [0.79, 0.31, 40.8], [3.71, 0.05, 40.8], [3.71, 6.42, 40.66], [0.79, 2.26, 40.66], [0.79, 4.21, 40.52], [3.71, 4.47, 40.52], [3.71, 1.25, 39.26], [0.79, 7.43, 39.26], [2.25, 4.34, 39.26], [5.17, 4.34, 39.26], [5.01, 6.28, 39.26], [5.33, 2.4, 39.26], [2.41, 6.28, 39.26], [2.1, 2.4, 39.26], [3.71, 4.47, 37.99], [0.79, 4.21, 37.99], [0.79, 2.26, 37.85], [3.71, 6.42, 37.85], [3.71, 0.05, 37.71], [0.79, 0.31, 37.71], [0.79, 5.41, 36.45], [3.71, 3.27, 36.45], [5.17, 0.18, 36.45], [2.25, 0.18, 36.45], [2.1, 2.12, 36.45], [2.41, 6.56, 36.45], [5.33, 2.12, 36.45], [5.02, 6.56, 36.45], [0.79, 0.31, 35.18], [3.71, 0.05, 35.18], [3.71, 6.42, 35.04], [0.79, 2.26, 35.04], [0.79, 4.21, 34.91], [3.71, 4.47, 34.9], [3.71, 1.27, 33.65], [0.79, 7.34, 33.7], [2.25, 4.36, 33.64], [5.17, 4.36, 33.64], [4.99, 6.26, 33.65], [5.32, 2.42, 33.68], [2.43, 6.26, 33.64], [2.11, 2.42, 33.66], [3.7, 4.44, 32.27], [0.79, 4.22, 32.36], [0.79, 2.31, 32.34], [3.7, 6.34, 32.1], [3.68, 0.17, 31.98], [0.79, 0.36, 32.29], [0.8, 5.43, 30.73], [3.67, 3.16, 30.73], [5.28, 0.11, 31.09], [2.11, 0.11, 31.03], [2.06, 2.06, 30.87], [2.29, 6.66, 30.96], [5.29, 2.08, 31.0], [5.13, 6.66, 30.99], [0.73, 0.34, 29.66], [0.67, 2.24, 29.67], [0.8, 3.98, 29.33]], "relaxed_positions_A": [[4.31, 1.68, 6.78], [5.43, 3.92, 7.52], [5.42, 8.0, 7.59], [4.08, 6.08, 6.94], [1.47, 7.96, 9.12], [2.94, 1.8, 9.06], [2.93, 5.97, 9.13], [1.48, 3.97, 9.29], [4.37, 5.92, 11.17], [5.82, 8.09, 11.29], [5.82, 3.9, 11.29], [4.33, 1.92, 11.31], [1.46, 3.85, 13.26], [2.92, 6.02, 13.35], [2.92, 1.86, 13.35], [1.46, 8.18, 13.43], [4.38, 1.8, 15.34], [5.84, 3.97, 15.43], [0.0, 8.13, 15.43], [4.38, 6.13, 15.51], [1.46, 8.08, 17.42], [2.92, 1.92, 17.51], [2.92, 6.08, 17.51], [1.46, 4.09, 17.59], [4.38, 6.03, 19.5], [0.0, 8.19, 19.59], [5.84, 4.03, 19.59], [4.38, 2.04, 19.67], [1.46, 3.98, 21.58], [2.92, 6.15, 21.67], [2.92, 1.98, 21.67], [1.46, 8.31, 21.75], [4.36, 1.91, 23.67], [5.81, 4.08, 23.72], [0.01, 8.24, 23.75], [4.38, 6.26, 23.83], [1.45, 8.15, 25.77], [2.89, 2.03, 25.83], [2.97, 6.17, 25.87], [1.47, 4.21, 25.85], [4.04, 6.03, 28.07], [5.53, 8.12, 27.7], [5.69, 4.27, 27.67], [4.3, 2.18, 28.05], [0.82, 3.86, 49.23], [0.8, 2.24, 48.79], [0.8, 0.41, 48.86], [0.8, 5.36, 47.94], [3.71, 3.19, 47.6], [5.32, 0.08, 47.52], [2.11, 0.08, 47.52], [2.17, 2.05, 47.59], [2.3, 6.62, 47.6], [5.27, 2.05, 47.6], [5.14, 6.62, 47.6], [0.8, 0.36, 46.26], [3.72, 0.11, 46.57], [3.72, 6.38, 46.44], [0.8, 2.3, 46.17], [0.8, 4.2, 46.17], [3.72, 4.47, 46.19], [3.72, 1.23, 44.9], [0.8, 7.35, 44.83], [2.25, 4.38, 44.88], [5.18, 4.38, 44.88], [5.0, 6.28, 44.87], [5.32, 2.41, 44.85], [2.43, 6.28, 44.87], [2.12, 2.41, 44.85], [3.72, 4.47, 43.62], [0.8, 4.22, 43.62], [0.8, 2.27, 43.48], [3.72, 6.43, 43.48], [3.72, 0.06, 43.34], [0.8, 0.31, 43.34], [0.8, 5.42, 42.08], [3.72, 3.28, 42.08], [5.18, 0.19, 42.08], [2.26, 0.19, 42.08], [2.1, 2.13, 42.08], [2.41, 6.56, 42.07], [5.33, 2.13, 42.08], [5.02, 6.56, 42.08], [0.8, 0.31, 40.81], [3.72, 0.06, 40.81], [3.72, 6.43, 40.67], [0.8, 2.27, 40.67], [0.8, 4.22, 40.53], [3.72, 4.47, 40.53], [3.72, 1.26, 39.27], [0.8, 7.44, 39.27], [2.26, 4.35, 39.27], [5.18, 4.35, 39.27], [5.02, 6.29, 39.27], [5.33, 2.4, 39.27], [2.41, 6.29, 39.27], [2.1, 2.4, 39.27], [3.72, 4.47, 38.0], [0.8, 4.22, 38.0], [0.8, 2.27, 37.86], [3.72, 6.43, 37.86], [3.72, 0.06, 37.72], [0.8, 0.31, 37.72], [0.8, 5.42, 36.46], [3.72, 3.28, 36.46], [5.18, 0.19, 36.46], [2.26, 0.19, 36.46], [2.1, 2.13, 36.46], [2.41, 6.56, 36.46], [5.33, 2.13, 36.46], [5.02, 6.56, 36.46], [0.8, 0.31, 35.19], [3.72, 0.06, 35.19], [3.72, 6.43, 35.05], [0.8, 2.27, 35.05], [0.8, 4.22, 34.92], [3.72, 4.47, 34.91], [3.71, 1.27, 33.65], [0.8, 7.34, 33.7], [2.26, 4.37, 33.64], [5.17, 4.37, 33.64], [4.99, 6.27, 33.66], [5.33, 2.42, 33.69], [2.44, 6.27, 33.66], [2.11, 2.42, 33.67], [3.71, 4.44, 32.29], [0.8, 4.23, 32.37], [0.79, 2.32, 32.34], [3.7, 6.35, 32.11], [3.69, 0.17, 31.99], [0.8, 0.37, 32.29], [0.8, 5.43, 30.72], [3.67, 3.17, 30.72], [5.28, 0.12, 31.09], [2.11, 0.11, 31.03], [2.06, 2.07, 30.89], [2.3, 6.66, 30.97], [5.3, 2.09, 31.01], [5.14, 6.66, 31.01], [0.75, 0.36, 29.66], [0.68, 2.24, 29.68], [0.81, 3.97, 29.33]], "largest_force_eV_per_A": 0.074}, "notes_on_the_results": {"warnings": ["MgAl₂O₄'s bare levels, and so the dipole, are those of its partly filled plane, and may be far from a real surface's. So may the line-up, where the crystals hardly bond."]}, "run_times": ["structure search with the learned potential PET-MAD and D3 (142 atoms): 268 s on 16 vCPUs (Intel Xeon).", "r²SCAN+rVV10 potentials and edges of a bulk crystal in our DFT code, 2 runs (4 to 14 atoms): 4 to 6 s each on 16 vCPUs (AMD EPYC).", "HSE06 band edges of a bulk crystal in our DFT code, 2 runs (4 to 14 atoms): 7 to 11 s each on 16 vCPUs (AMD EPYC, Intel Xeon).", "r²SCAN+rVV10 relaxation of a slab in our DFT code, 3 runs (44 to 142 atoms): 59 to 488 s each on 16 vCPUs (AMD EPYC, Intel Xeon).", "r²SCAN+rVV10 single point of a slab in our DFT code, 3 runs (44 to 142 atoms): 56 to 180 s each on 16 vCPUs (AMD EPYC, Intel Xeon)."]}